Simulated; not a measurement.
{"formula": "Ra2LaPtO6", "space_group": "Fm-3m", "property": "plasma frequency and Fermi velocity", "method": {"name": "r²SCAN", "program": "The DFT code and BoltzTraP2 26.3.1", "known_error": "In our tests on 28 metals, its plasma frequencies missed the measured ones by 13% in the median and were mostly too high, most of all in the magnets Fe and FeSn, at 1.7 and 2.6 times the measured."}, "notes": ["BoltzTraP2 interpolated the bands from 56 irreducible k-points. The sums over the Fermi surface are at 300 K, without spin–orbit coupling. The plasma frequency is Drude's, unscreened. All electrons are taken to have one mean free path λ, which isn't calculated. Correlations that make electrons heavier are left out.", "These are the figures of the magnetic order that is given, and can change much with that order.", "The remaining notes are on the crystal's structure and ground state.", "Nearly all the compounds of Ra from which the hull is built are copies of like elements' compounds, so a missing competing phase is likelier than usual.", "Without a U, r²SCAN can turn an insulating oxide or halide with moments into a metal.", "The magnetic orders were compared without spin–orbit coupling, which is strong on Pt, and can change which is lowest.", "r²SCAN can give a metal moments that are too large, or that the real one lacks, and can choose the wrong order."], "caution": "The crystal's structure or ground state is in some doubt; see the notes after the results.", "structure": {"cell": {"a": 8.66}, "sites": [["Ra", "8c", 0.25, 0.25, 0.25], ["La", "4a", 0, 0, 0], ["Pt", "4b", 0.5, 0.5, 0.5], ["O", "24e", 0.2707, 0, 0]], "relaxed_in": "r²SCAN", "starting_structure": "a guess, made by putting other elements into another crystal's structure, with its cell estimated from like compounds, by learned potentials and a fit to DFT's volumes"}, "values": {"plasma_frequency_eV": 1.37, "rms_fermi_velocity_1e5_m_per_s": 1.42, "resistivity_times_mean_free_path_1e-16_ohm_m2": 39.9, "spin_polarisation_of_current_percent": -100}, "ground_state": {"method": "r²SCAN", "program": "dft", "energy_above_hull_meV_per_atom": 0, "magnetic_order": "ferromagnetic"}, "notes_on_the_results": {"notes": ["The mean plasma frequency is 0.01 eV for the majority spin and 1.37 eV for the minority spin, which add in squares. In these sums the two spins have 0.00 and 0.58 states per eV and atom. With one relaxation time, the current's spin polarisation is 100%, in favour of the minority spin.", "The remaining notes are on the crystal's structure and ground state.", "The Pt ions lie on a symmetry axis and, by a rough count from the net moment, may have their d level partly filled. Uniform strains that split it led to no clearly lower state, but no run started from a Jahn–Teller distortion that alternates from ion to ion. So r²SCAN could have missed a gap that needs such a distortion, or an order of the orbitals or charges.", "Spin–orbit coupling takes the ground state's largest spin moment from 0.35 to 0.20 μB."]}, "run_times": {"this_property": ["r²SCAN single point with band energies (10 atoms, 8×8×8 k-mesh, bands at 29 k-points, spin-polarised): 45 s on 4 vCPUs (Intel Xeon).", "r²SCAN single point with band energies, 2 runs (10 atoms, 8×8×8 k-mesh, spin-polarised): 10 s (bands at 56 k-points) and 40 s (bands at 320 k-points) on 16 vCPUs (Intel Xeon).", "BoltzTraP2, band interpolation and Boltzmann transport, 2 runs (10 atoms, 5 bands): 4 s (29 irreducible k-points) and 5 s (56 irreducible k-points) on 4 vCPUs (AMD EPYC).", "Together these used 17 vCPU-minutes."]}}